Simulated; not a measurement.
{"reaction": "Ir(CH2CHCHCH2)Cp + Al(CH3)3 → Ir(CH2CHCHCH2)(CH3) + Al(CH3)2Cp", "what": "Exchange of ligands in the gas: Cp on Ir changes places with CH3 on the Al of Al(CH3)3.", "abbreviations": {"Cp": "cyclopentadienyl, C5H5", "CH2CHCHCH2": "butadiene"}, "about": "One reaction of two uncharged molecules in the gas. The first is a precursor for atomic layer or chemical vapour deposition, a fragment of one or the product of its earlier exchanges, and the other a co-reactant, etchant, by-product or radical that it may meet. Such reactions run where doses overlap, and are only analogues of those on a surface. The reaction was listed by rule, so the same pair may react faster in another way, and its molecules may never have been made. Each is taken as a monomer, though some, such as BH3 and many of Al's, dimerise. Formulas show which atoms are joined, and no multiple bonds.", "method": {"program": "PySCF 2.15.1, in Gaussian basis sets with density fitting. Elements beyond Kr have scalar-relativistic core potentials, and lighter ones no relativity.", "search": "The learned potential OrbMol-v2 searched each molecule's shapes, conformers and spins. It sought the path from random guesses with the bonds half made, and by drawing the free molecules together, and followed each saddle down on both sides. Isomers of one complex are taken to interconvert freely.", "structures": "The lowest few forms of each molecule and the lowest path's saddles were relaxed in ωB97X-D3(BJ), in def2-TZVP with def2-SVP on C and H. So were that path's intermediates, and the reactants' complex and the deepest one where the potential binds them by over 34 kJ/mol, in one whole spin. That functional also gave the harmonic vibrations (by finite differences), the dipoles, the Mayer bond orders and the Hirshfeld charges, whose free atoms are spherical, spin-restricted Hartree–Fock ones.", "energies": "Single points on those structures in def2-TZVPD, with no counterpoise correction. ωB97M-V is the main method, and each molecule has the spin that is lowest in it. Open shells are unrestricted, and so is a singlet saddle, pair's complex or molecule with a partly filled d shell, where ωB97X-D3(BJ) finds that lower. Those states were tested for stability only in that functional, from which the others start. The d⁰ molecules of Cr, Ru and Os were tested too, unless a doubt says otherwise, but are taken as open shells only where all four functionals prefer that by 8 kJ/mol or more, since exact exchange favours it. Other singlet molecules are restricted and untested. r²SCAN has no exact exchange, and usually puts barriers too low. Spin–orbit coupling is left out, but for the levels of free O, OH and halogen atoms, which are from separate first-order PBE0 runs in our DFT code.", "CCSD(T)": "On restricted Hartree–Fock orbitals with a frozen core, in def2-TZVPP, plus MP2's change on going to def2-QZVPP. It isn't extrapolated to a complete basis. Transition metals' outer s and p shells, and the d shells of Ga to Br and In to I, are correlated in these valence bases with no counterpoise correction, which overbinds their saddles and complexes (by up to 26 kJ/mol, or 39%, in a few tests in MP2).", "thermal_terms": "Ideal gases at 1 bar, of rigid rotors with unscaled harmonic vibrations, each in one conformer. The entropy of modes under about 100 cm⁻¹ is damped by Grimme's formula. All the methods share these terms.", "rates": "Transition-state theory from the free reactants over each saddle, with Eckart's tunnelling. That is in series with their meeting, as hard spheres 5 Å across, and with the products' parting, by detailed balance with such a meeting (or for a single product, with its falling apart at kT/h). They're forward rates, in the limit of high pressure, with any complex in a steady state. An error of 10 kJ/mol changes one eightfold at 300 °C. The shared entropies' error can be tenfold too, and isn't in the spread."}, "known_errors": ["Against measurements on small molecules, ωB97M-V missed three of our five marks. Its reaction enthalpies are off by 7 kJ/mol on average (8%) in 27 cases with no transition metal, which passed, and by 20 (24%) in 14 with one, which missed. Its 16 rates of abstraction are off threefold on average, which passed. Its 12 other rates are off twentyfold, and their changes between like cases by 106%, which missed. The worst are its only two of transition metals: Ti(NMe2)4 with NH3 is ten million times too slow, for no known reason, and Fe(CO)4 with H2, which changes spin, 20,000 times too fast. Its 20 activation energies are off by 7 kJ/mol (42%), which missed. In that order CCSD(T), which lacks that Ti case, is off by 6%, 16%, elevenfold, eightfold and 21%. Four more cases have no calculated rate. Nearly all the rates are of silanes and germanes, and none is of Mo, W, Ru, Rh or Ir, nor of an exchange between centres, a silylation, an addition to an oxo or a transfer of O.", "In 47 random cases with a rate, most of them small, a separate search from other random starts gave one over ten times higher in 1 (2%), by 300,000 times, and over ten times lower in 2.", "DFT refines only the potential's lowest saddle for a stage, unless that fails. "], "molecules": {"Ir(CH2CHCHCH2)Cp": {"spin": "singlet", "reacting_bonds": ["Ir–C 2.19 Å, order 0.49; summed over that group's 5 donor atoms, 2.16"], "charges_e": ["Ir +0.15"], "dipole_D": 1.31, "symmetry_number": 1}, "Al(CH3)3": {"spin": "singlet", "reacting_bonds": ["Al–C 1.96 Å, order 1.05"], "dipole_D": 0.01, "symmetry_number": 6}, "Ir(CH2CHCHCH2)(CH3)": {"spin": "singlet", "reacting_bonds": ["Ir–C 2.04 Å, order 0.96"], "charges_e": ["Ir +0.18"], "dipole_D": 1.72, "symmetry_number": 1}, "Al(CH3)2Cp": {"spin": "singlet", "reacting_bonds": ["Al–C 2.26 Å, order 0.42; summed over that group's 5 donor atoms, 1.88"], "charges_e": ["Al +0.50"], "dipole_D": 0.93, "symmetry_number": 1}}, "reaction_enthalpy_at_298_K_kJ_mol": {"ωB97M-V": 184.1, "PW6B95-D3(BJ)": 172.2, "PBE0-D3(BJ)": 174.6, "r²SCAN-D4": 161.9, "CCSD(T)": 195.9, "range": "34.0 kJ/mol, 19% of their mean size", "signs": "agree"}, "of_which_zero_point_kJ_mol": -2.5, "reaction_entropy_at_298_K_J_mol_K": 24.1, "ωB97M-V_reaction_free_energy_at_1_bar_kJ_mol": {"100 °C": 175.0, "200 °C": 172.5, "300 °C": 169.9, "400 °C": 167.3}, "paths": [{"whole_spin": "singlet", "tries": 80, "path": "The lowest found. A lower one may exist.", "stages": [{"imaginary_mode_cm-1": "138i", "enthalpy_over_the_free_reactants_at_298_K_kJ_mol": {"ωB97M-V": 83.2, "PW6B95-D3(BJ)": 72.4, "PBE0-D3(BJ)": 78.1, "r²SCAN-D4": 68.6, "range": "14.6 kJ/mol, 19% of their mean size", "signs": "agree"}, "of_which_zero_point_kJ_mol": 5.4, "entropy_at_298_K_J_mol_K": -196.3, "parting": ["Ir–C 2.18 Å, order 0.44; summed over that group's 5 donor atoms, 1.45", "Al–C 2.00 Å, order 0.93"], "forming": ["Ir–C 2.75 Å, order 0.17", "Al–C 2.45 Å, order 0.22; summed over that group's 5 donor atoms, 0.30"], "other_bonds_between_the_two": ["Ir–Al 2.89 Å, order 0.17"], "charge_on_the_first_reactants_atoms_e": 0.23, "structure_Å": "Ir 0.00 0.00 0.00; C 0.02 1.99 -0.51; H 0.22 2.16 -1.58; H 0.57 2.68 0.14; C -1.31 1.62 -0.07; H -1.78 2.02 0.83; C -1.92 0.53 -0.77; H -2.82 0.07 -0.36; C -1.15 -0.10 -1.80; H -1.51 -1.06 -2.17; H -0.65 0.51 -2.56; C 1.64 -2.04 1.35; H 1.48 -3.10 1.54; C 1.42 -1.01 2.27; H 1.25 -1.11 3.34; C 1.65 0.25 1.59; H 1.70 1.22 2.08; C 2.16 -0.05 0.29; H 2.63 0.65 -0.40; C 1.99 -1.45 0.09; H 2.26 -2.00 -0.81; Al -0.99 -1.43 2.31; C -1.35 -2.33 0.56; H -0.80 -2.22 -0.38; H -1.14 -3.37 0.87; H -2.42 -2.25 0.33; C -1.93 0.18 2.97; H -2.38 -0.01 3.96; H -2.75 0.49 2.30; H -1.26 1.05 3.07; C -0.81 -2.81 3.71; H -0.10 -3.62 3.46; H -0.51 -2.39 4.69; H -1.79 -3.30 3.86"}, {"saddle_between": "an intermediate with both the old and the new bonds and the products' complex, by descents in DFT", "imaginary_mode_cm-1": "132i", "enthalpy_over_the_free_reactants_at_298_K_kJ_mol": {"ωB97M-V": 85.0, "PW6B95-D3(BJ)": 75.9, "PBE0-D3(BJ)": 72.1, "r²SCAN-D4": 59.8, "range": "25.2 kJ/mol, 34% of their mean size", "signs": "agree"}, "of_which_zero_point_kJ_mol": 5.9, "entropy_at_298_K_J_mol_K": -200.7, "parting": ["Ir–C 2.30 Å, order 0.42; summed over that group's 5 donor atoms, 0.49", "Al–C 2.28 Å, order 0.53"], "forming": ["Ir–C 2.19 Å, order 0.55", "Al–C 2.16 Å, order 0.54; summed over that group's 5 donor atoms, 0.95"], "other_bonds_between_the_two": ["Ir–Al 2.51 Å, order 0.25"], "charge_on_the_first_reactants_atoms_e": 0.09, "structure_Å": "Ir 0.00 0.00 0.00; C 1.27 0.80 -1.44; H 1.75 1.72 -1.06; H 0.91 0.90 -2.47; C 1.75 -0.49 -1.03; H 1.80 -1.35 -1.71; C 1.96 -0.67 0.38; H 2.09 -1.69 0.76; C 1.72 0.41 1.27; H 1.71 0.17 2.34; H 2.05 1.43 1.04; C -2.22 -0.52 3.19; H -2.12 -1.04 4.15; C -1.31 0.40 2.66; H -0.41 0.76 3.15; C -1.72 0.75 1.34; H -1.48 1.71 0.86; C -3.00 0.06 1.11; H -3.73 0.33 0.35; C -3.26 -0.72 2.25; H -4.12 -1.37 2.38; Al -2.01 -1.52 0.02; C -3.30 -2.63 -0.94; H -3.67 -3.44 -0.29; H -4.18 -2.08 -1.32; H -2.83 -3.12 -1.81; C -0.75 -2.59 1.13; H -0.13 -2.11 1.90; H -1.42 -3.30 1.66; H -0.10 -3.19 0.48; C -1.47 -0.03 -1.62; H -2.55 -0.28 -1.63; H -1.06 -0.52 -2.52; H -1.49 1.06 -1.80"}], "lowest_complexes_found": [{"what": "the reactants' complex", "enthalpy_over_the_free_reactants_at_298_K_kJ_mol": {"ωB97M-V": -58.2, "PW6B95-D3(BJ)": -60.2, "PBE0-D3(BJ)": -56.0, "r²SCAN-D4": -52.0, "range": "8.2 kJ/mol, 14% of their mean size", "signs": "agree"}, "entropy_at_298_K_J_mol_K": -188.8, "parting": ["Ir–C 2.20 Å, order 0.53; summed over that group's 5 donor atoms, 2.23", "Al–C 1.99 Å, order 1.04"], "forming": ["Ir–C 3.73 Å, order 0.00", "Al–C 2.99 Å, order 0.03"], "other_bonds_between_the_two": ["Ir–Al 2.79 Å, order 0.26"], "charge_on_the_first_reactants_atoms_e": 0.38}, {"what": "the products' complex", "enthalpy_over_the_free_reactants_at_298_K_kJ_mol": {"ωB97M-V": 30.4, "PW6B95-D3(BJ)": 22.2, "PBE0-D3(BJ)": 16.6, "r²SCAN-D4": 1.2, "range": "29.2 kJ/mol, 166% of their mean size", "signs": "too near zero to tell"}, "entropy_at_298_K_J_mol_K": -188.6, "parting": ["Ir–C 2.30 Å, order 0.41; summed over that group's 5 donor atoms, 0.86", "Al–C 2.75 Å, order 0.16"], "forming": ["Ir–C 2.09 Å, order 0.91", "Al–C 2.19 Å, order 0.47; summed over that group's 5 donor atoms, 0.72"], "other_bonds_between_the_two": ["Ir–Al 2.47 Å, order 0.54"], "charge_on_the_first_reactants_atoms_e": 0.18}]}], "rates": {"°C": [100, 200, 300, 400], "log10_rate_constant_cm3_per_molecule_and_s": {"ωB97M-V": [-34.1, -28.6, -25.1, -23.0], "PW6B95-D3(BJ)": [-32.4, -27.3, -24.0, -22.2], "PBE0-D3(BJ)": [-32.8, -27.6, -24.2, -22.3], "r²SCAN-D4": [-31.0, -26.2, -23.1, -21.5], "range": [3.1, 2.4, 2.0, 1.5]}, "ωB97M-V_log10_chance_per_collision": [-24.6, -19.1, -15.6, -13.6], "ωB97M-V_limited_at_300_°C_by": "the products' parting, so this is only a ceiling, and the need to line up can make the real rate far lower", "ωB97M-V_tunnelling_factor_at_the_highest_saddle": [1.0, 1.0, 1.0, 1.0]}, "run_times": ["search over shapes, conformers and spins, with the learned potential OrbMol-v2, 4 runs (13 to 21 atoms): 26 to 171 s each on 4 vCPUs (AMD EPYC).", "ωB97X-D3(BJ) relaxations and vibrations, and single points in four functionals, in PySCF, 3 runs (15 to 21 atoms): 368 to 1,372 s each on 8 vCPUs (AMD EPYC).", "ωB97X-D3(BJ) relaxations and vibrations, and single points in four functionals, in PySCF (13 atoms): 320 s on 4 vCPUs (AMD EPYC).", "search for a reaction's path, with the learned potential OrbMol-v2 (34 atoms): 1,783 s on 16 vCPUs (AMD EPYC).", "ωB97X-D3(BJ) saddle search and vibrations, and single points in four functionals, in PySCF (34 atoms): 5,141 s on 16 vCPUs (AMD EPYC).", "ωB97X-D3(BJ) single points along a path, and a saddle search from its top, in PySCF (34 atoms): 24,536 s on 16 vCPUs (Intel Xeon).", "ωB97X-D3(BJ) relaxation of a complex, its vibrations, and single points in four functionals, in PySCF, 2 runs (34 atoms): 5,744 to 6,072 s each on 16 vCPUs (AMD EPYC).", "CCSD(T) in a triple-zeta basis, and MP2 in that and a quadruple-zeta one, in PySCF (21 atoms): 8,055 s on 32 vCPUs (Intel Xeon).", "CCSD(T) in a triple-zeta basis, and MP2 in that and a quadruple-zeta one, in PySCF (13 atoms): 398 s on 8 vCPUs (AMD EPYC).", "CCSD(T) in a triple-zeta basis, and MP2 in that and a quadruple-zeta one, in PySCF, 2 runs (15 to 19 atoms): 1,857 to 2,139 s each on 16 vCPUs (AMD EPYC)."]}